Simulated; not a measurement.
{"formula": "MnAlCr4S8", "space_group": "F-43m", "property": "phonon spectrum", "method": {"name": "harmonic phonons by finite displacements in r²SCAN", "program": "The DFT code for the forces and phonopy 4.13 for the interpolation, with our own scripts for the force constants and sums", "known_error": "In our tests on crystals that r²SCAN makes magnetic metals, the highest optical frequency at Γ, without any longitudinal shift, was typically 4% from the measured one and at worst 19% (12 crystals), but it gave a stable ferromagnet (hcp Co) a large imaginary mode in two programs."}, "notes": ["The force constants are from frozen waves at 3 distinct wavevectors, on a superlattice that is at least 14 Å across.", "The electrons are smeared by 0.15 eV, which weakens any anomaly that comes from the Fermi surface.", "The sums over the modes are given whether or not the crystal survives to each temperature, and leave out anharmonicity, thermal expansion, the electrons' part and the spins' part.", "The forces are those of its calculated ferrimagnetic order at 0 K.", "The k-points can move a metal's low modes far: in our tests a denser mesh raised one by half in one metal, and made a large imaginary one real in another.", "An instability that the Fermi surface causes between the calculated wavevectors could be missed, as could a weak one to a uniform strain.", "The Debye temperature is that of a Debye spectrum with the same mean frequency, and can lie far from the usual one, which rests on the sound waves.", "The dispersion's lines are in the reciprocal axes of the conventional cell, and run from Γ up to the wave that doubles the primitive cell. A point with * is interpolated, which is least sure for the lowest branches, and can make a real mode imaginary.", "The remaining notes are on the crystal's structure and ground state.", "Without a U, r²SCAN can turn an insulating sulfide or selenide with moments into a metal, as r²SCAN did GaV₄S₈ in our tests, though most such metals had no gap in HSE06 either.", "r²SCAN can give a metal moments that are too large, or that the real one lacks, and can choose the wrong order."], "values": {"has_imaginary_modes": false, "highest_frequency_cm-1": 402, "optical_frequencies_at_gamma_cm-1": [128, 128, 128, 132, 132, 132, 163, 163, 163, 185, 185, 214, 214, 214, 234, 234, 254, 254, 254, 275, 294, 294, 294, 294, 294, 294, 301, 301, 310, 310, 310, 363, 365, 365, 365, 385, 385, 385, 389], "frequencies_at_zone_boundary_cm-1": {"L": [71, 71, 103, 103, 124, 137, 139, 139, 164, 164, 165, 180, 199, 211, 211, 221, 221, 227, 241, 241, 250, 250, 255, 260, 260, 284, 286, 289, 289, 303, 303, 308, 314, 314, 351, 360, 360, 374, 384, 384, 388, 397], "X": [89, 89, 110, 110, 144, 148, 148, 148, 152, 175, 177, 177, 178, 194, 213, 215, 215, 215, 231, 232, 263, 263, 271, 271, 273, 284, 294, 296, 296, 296, 299, 316, 316, 326, 350, 363, 363, 370, 374, 384, 384, 402]}, "dispersion_cm-1": {"(ζ, 0, 0)": {"ζ = 0": [0, 0, 0, 128, 128, 128, 132, 132, 132, 163, 163, 163, 185, 185, 214, 214, 214, 234, 234, 254, 254, 254, 275, 294, 294, 294, 294, 294, 294, 301, 301, 310, 310, 310, 363, 365, 365, 365, 385, 385, 385, 389], "ζ = 1/2*": [58, 58, 95, 119, 119, 135, 137, 137, 143, 159, 173, 173, 177, 202, 222, 226, 226, 229, 234, 239, 244, 244, 269, 279, 279, 289, 294, 296, 298, 298, 298, 313, 313, 315, 351, 365, 365, 369, 384, 384, 386, 395], "ζ = 1": [89, 89, 110, 110, 144, 148, 148, 148, 152, 175, 177, 177, 178, 194, 213, 215, 215, 215, 231, 232, 263, 263, 271, 271, 273, 284, 294, 296, 296, 296, 299, 316, 316, 326, 350, 363, 363, 370, 374, 384, 384, 402]}, "(ζ, ζ, 0)": {"ζ = 0": [0, 0, 0, 128, 128, 128, 132, 132, 132, 163, 163, 163, 185, 185, 214, 214, 214, 234, 234, 254, 254, 254, 275, 294, 294, 294, 294, 294, 294, 301, 301, 310, 310, 310, 363, 365, 365, 365, 385, 385, 385, 389], "ζ = 1/2*": [67, 82, 109, 114, 128, 129, 139, 142, 151, 158, 159, 186, 202, 204, 213, 222, 226, 229, 230, 241, 243, 253, 262, 263, 269, 286, 291, 292, 293, 301, 304, 310, 312, 318, 350, 360, 364, 372, 384, 385, 385, 397], "ζ = 1": [89, 89, 110, 110, 144, 148, 148, 148, 152, 175, 177, 177, 178, 194, 213, 215, 215, 215, 231, 232, 263, 263, 271, 271, 273, 284, 294, 296, 296, 296, 299, 316, 316, 326, 350, 363, 363, 370, 374, 384, 384, 402]}, "(ζ, ζ, ζ)": {"ζ = 0": [0, 0, 0, 128, 128, 128, 132, 132, 132, 163, 163, 163, 185, 185, 214, 214, 214, 234, 234, 254, 254, 254, 275, 294, 294, 294, 294, 294, 294, 301, 301, 310, 310, 310, 363, 365, 365, 365, 385, 385, 385, 389], "ζ = 1/4*": [44, 44, 91, 119, 119, 128, 136, 136, 138, 162, 162, 175, 195, 195, 220, 223, 223, 232, 234, 234, 251, 251, 265, 276, 276, 289, 290, 295, 295, 303, 303, 312, 312, 312, 353, 363, 363, 372, 385, 385, 388, 392], "ζ = 1/2": [71, 71, 103, 103, 124, 137, 139, 139, 164, 164, 165, 180, 199, 211, 211, 221, 221, 227, 241, 241, 250, 250, 255, 260, 260, 284, 286, 289, 289, 303, 303, 308, 314, 314, 351, 360, 360, 374, 384, 384, 388, 397]}}, "density_of_states": {"bin_width_cm-1": 25, "percent_of_modes": [0, 0, 2, 3, 5, 9, 6, 5, 9, 10, 9, 12, 11, 1, 9, 9, 1]}, "mean_frequency_cm-1": 246, "mean_frequency_by_element_cm-1": {"Mn": 178, "Al": 295, "Cr": 223, "S": 260}, "debye_temperature_of_the_mean_frequency_K": 472, "widest_gap_cm-1": 22, "branch_groups": [{"branches": 34, "range_cm-1": [0, 326], "kinetic_energy_percent": {"S": 55, "Cr": 33}}, {"branches": 8, "range_cm-1": [348, 402], "kinetic_energy_percent": {"S": 66, "Al": 19, "Cr": 11}}], "zero_point_energy_meV_per_atom": 45.7, "vibrational_free_energy_meV_per_atom": {"50 K": 46, "100 K": 44, "200 K": 32, "298 K": 12, "600 K": -93, "1000 K": -289}, "vibrational_entropy_J_per_K_mol_atoms": {"50 K": 1.2, "100 K": 5.7, "200 K": 16.1, "298 K": 24.4, "600 K": 40.6, "1000 K": 53.1}, "isochoric_heat_capacity_J_per_K_mol_atoms": {"50 K": 3.2, "100 K": 10.5, "200 K": 19.1, "298 K": 22.0, "600 K": 24.1, "1000 K": 24.7}, "isochoric_specific_heat_at_298_K_J_per_g_K": 0.563, "mean_on_site_force_constant_N_per_m": {"Mn": 123, "Al": 155, "Cr": 175, "S": 141}, "rms_displacement_along_one_axis_at_298_K_Å": {"Mn": 0.089, "Al": 0.082, "Cr": 0.079, "S": 0.083}, "rms_displacement_along_one_axis_at_0_K_Å": {"Mn": 0.046, "Al": 0.051, "Cr": 0.042, "S": 0.049}}, "structure": {"cell": {"a": 10.049}, "sites": [["Mn", "4a", 0, 0, 0], ["Al", "4c", 0.25, 0.25, 0.25], ["Cr", "16e", 0.6279, 0.6279, 0.6279], ["S", "16e", 0.3822, 0.3822, 0.3822], ["S", "16e", 0.8648, 0.8648, 0.8648]], "relaxed_in": "r²SCAN", "starting_structure": "a guess, made by putting other elements into another crystal's structure, and relaxing or resizing it with learned potentials"}, "ground_state": {"method": "r²SCAN", "program": "dft", "energy_above_hull_meV_per_atom": 18, "magnetic_order": "ferrimagnetic"}, "notes_on_the_results": {"notes": ["The zone's boundary is listed only where a wave doubles the cell. The softest mode there has 45% of its kinetic energy on S, 41% on Cr and 13% on Mn, and moves the atoms mostly across the wavevector.", "The remaining notes are on the crystal's structure and ground state.", "The ground state's Fermi level lies about 0.4 eV above a gap of about 1.1 eV, with 1 electron between them for every 14 atoms."]}, "run_times": {"this_property": ["r²SCAN single point (14 atoms, 6×6×6 k-mesh, spin-polarised): 38 s on 4 vCPUs (AMD EPYC).", "r²SCAN single point, 24 runs (spin-polarised): from 38 s (14 atoms, 6×6×6 k-mesh) to 1.9 min (28 atoms, 108 k-points) on 16 vCPUs (AMD EPYC), summing to 31 min.", "phonopy, phonon spectrum and thermal properties from given force constants (14 atoms): 2 s on 4 vCPUs (AMD EPYC).", "phonopy, phonon density of states from given force constants (14 atoms): 5 s on 4 vCPUs (AMD EPYC).", "phonopy, phonon dispersion from given force constants (14 atoms): 2 s on 4 vCPUs (AMD EPYC).", "Together these used 8.4 vCPU-hours."]}}